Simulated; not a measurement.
{"series": "Local modes of H_i in zinc-blende BAs, by charge", "what_changes": "the charge", "about": "These values are gathered from the members' own records, and the series may have further members that aren't given here. A pair of members is compared in the methods that have both. The methods disagree on it if two put it in opposite orders, each by more than any stated margin, and it's otherwise too close to tell if one is within that margin. Signs are counted likewise. A percentage is null where the mean size is within the margin. Agreement between methods doesn't show that they're right.", "quantities": [{"quantity": "the harmonic wavenumber of the highest local vibrational mode of the defect's light atoms and their neighbours, in cm⁻¹", "methods_and_checks": ["Plane-wave PAW DFT in VASP, by finite displacements, in cells of 64 to 224 sites. Each method relaxes the defect itself, on one fixed lattice. A mode counts as local only outside the host's phonon bands, so a defect with none may still vibrate faster than one whose mode lies in a gap between them. Another method's value is for the mode that is highest in r²SCAN, though it may not be that method's own highest. It's r²SCAN's value times their ratio, which may be from a smaller cell or fewer k-points. A small v is a vacancy. For modes of H, r²SCAN passed a check against 43 measured lines, mostly stretches, in Si, Ge, III–V and II–VI compounds and oxides. Taking the anharmonic fundamental where one is given, it was 3.3% off on average and 12% at worst, and its changes between defects in one host were 15% off, with the right sign in all 61 that were over 3%. Ten of those stretches have only a harmonic value, which was 5% too high on average. With the same anharmonic shifts, HSE06 was about 4% off (mostly too high), PBEsol 6% (mostly too low) and RPBE 3%."], "members": [{"member": "-1", "note": "In r²SCAN it lies 230% above the host's phonon bands. The light atom with the largest share is H (94%), which is nearest to B at 1.20 Å.", "r²SCAN": 2417.0, "HSE06": 2448.0, "PBEsol": 2200.0, "RPBE": 2264.0}, {"member": "0", "note": "In r²SCAN it lies 222% above the host's phonon bands. The light atom with the largest share is H (95%), which is nearest to B at 1.21 Å and As at 1.73 Å.", "r²SCAN": 2355.0, "HSE06": 2418.0, "PBEsol": 2354.0, "RPBE": 2405.0}, {"member": "+1", "note": "In r²SCAN it lies 217% above the host's phonon bands. The light atom with the largest share is H (98%), which is nearest to B at 1.27 Å and As at 1.60 Å.", "r²SCAN": 2318.0, "HSE06": 2323.0, "PBEsol": 2249.0, "RPBE": 2314.0}], "agreement": {"margin": 10.0, "all methods": {"on_each_member's_sign": {"agree": 3, "disagree": 0}, "on_each_pair's_order": {"agree": 1, "disagree": 2}}, "HSE06 against r²SCAN": {"on_each_member's_sign": {"agree": 3, "disagree": 0}, "on_each_pair's_order": {"agree": 3, "disagree": 0}, "mean_difference": 33.0, "mean_absolute_difference_as_percent_of_the_mean_size": 1.4, "mean_absolute_difference_in_changes_between_members_as_percent_of_their_mean_size": 58.6}, "PBEsol against r²SCAN": {"on_each_member's_sign": {"agree": 3, "disagree": 0}, "on_each_pair's_order": {"agree": 1, "disagree": 2}, "mean_difference": -95.7, "mean_absolute_difference_as_percent_of_the_mean_size": 4.0, "mean_absolute_difference_in_changes_between_members_as_percent_of_their_mean_size": 218.2}, "RPBE against r²SCAN": {"on_each_member's_sign": {"agree": 3, "disagree": 0}, "on_each_pair's_order": {"agree": 1, "disagree": 2}, "mean_difference": -35.7, "mean_absolute_difference_as_percent_of_the_mean_size": 2.9, "mean_absolute_difference_in_changes_between_members_as_percent_of_their_mean_size": 205.1}}}]}